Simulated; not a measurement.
{"formula": "BaAuGa2Sn", "space_group": "I4mm", "property": "orbital make-up of the electronic states", "method": {"name": "r²SCAN, with Löwdin's projections of the states", "program": "our DFT code", "known_error": "In our tests on 61 crystals, our DFT code and VASP agreed within 0.05 eV on a centre and 1 point on a share nine times in ten, but another choice of orbitals often changes a share by 10 to 60% of itself, and typically moves a centre by 0.1 eV, or by 0.3 for an early metal's d and 0.7 for a metal's p."}, "notes": ["Our DFT code projects the states on free atoms' orbitals, made orthogonal by Löwdin's method, and our own script averages over energy, so counts and shares are approximate.", "A shell's centre is the mean energy of the middle 80% of its filled states, over all its element's atoms, and its marks are the means around their 10% and 90% points. Its count includes its share of the bonds, so a formally empty shell has one too.", "Energies are from the Fermi level, and states are counted down to −12 eV, or −17 for Ba 5p, Ga 4s, Ga 4p, Sn 5s and Sn 5p. A shell may have gaps between its marks, so its centre is a mean and needn't be a level. Weight in a distant band can pull a mark far out, and the centre too.", "Densities of states are of both spins, and are converged to about 5%, except beside narrow peaks and in dips. Those at the Fermi level are averaged over about 0.1 eV, so beside a steep edge they take in its tail.", "The rest of the states lies in shells that aren't named, such as most elements' outer s, or in no orbital, as between the atoms. Most metals' empty p shells aren't projected on, so their neighbours' counts and shares take in part of that weight.", "The empty d shell of Ba is projected on for the shares, and not for the counts.", "The d shell of Ba is wide enough to take in part of the neighbours' states, so its weight at the Fermi level can be too high.", "These states are calculated without spin–orbit coupling, which would split Au 5d, Ba 5p and Sn 5p."], "structure": {"cell": {"a": 4.725, "c": 11.073}, "sites": [["Ba", "2a", 0, 0, 0], ["Au", "2a", 0, 0, 0.3634], ["Ga", "4b", 0, 0.5, 0.2599], ["Sn", "2a", 0, 0, 0.616]], "relaxed_in": "r²SCAN", "starting_structure": "a guess, made by putting other elements into another crystal's structure, and relaxing or resizing it with learned potentials"}, "values": {"filled_shells": {"Ba 5p": {"electrons_per_atom": 5.9, "centre_eV": -13.67, "lower_mark_eV": -13.8, "upper_mark_eV": -12.9}, "Au 5d": {"electrons_per_atom": 9.6, "centre_eV": -4.95, "lower_mark_eV": -6.0, "upper_mark_eV": -3.7}, "Ga 4s": {"electrons_per_atom": 1.4, "centre_eV": -5.8, "lower_mark_eV": -9.2, "upper_mark_eV": -1.2}, "Ga 4p": {"electrons_per_atom": 2.2, "centre_eV": -3.13, "lower_mark_eV": -8.4, "upper_mark_eV": -0.5}, "Sn 5s": {"electrons_per_atom": 1.4, "centre_eV": -7.27, "lower_mark_eV": -9.5, "upper_mark_eV": -2.9}, "Sn 5p": {"electrons_per_atom": 3.0, "centre_eV": -2.71, "lower_mark_eV": -7.2, "upper_mark_eV": -0.5}}, "states_at_the_fermi_level_per_eV_per_atom": 0.4, "mean_states_per_eV_per_atom_in_ranges_from_the_fermi_level": {"−1.5 to 0 eV": 0.47, "−0.3 to 0 eV": 0.45, "0 to 0.3 eV": 0.31, "0 to 1.5 eV": 0.28}, "shares_at_the_fermi_level_percent": {"Ga 4p": 37, "Ba 5d": 21, "Sn 5p": 20, "Ga 4s": 9, "Au 5d": 5, "Sn 5s": 1, "the rest": 7}, "states_at_the_fermi_level_per_eV_per_atom_of_its_element": {"Ba 5d": 0.41, "Au 5d": 0.095, "Ga 4s": 0.093, "Ga 4p": 0.37, "Sn 5s": 0.02, "Sn 5p": 0.41}}, "ground_state": {"method": "r²SCAN", "program": "our DFT code", "energy_above_hull_meV_per_atom": 0, "magnetic_order": "none"}, "notes_on_the_results": {"notes": ["Within 1.5 eV of the Fermi level the density of states, per eV and atom and averaged over about 0.1 eV, is highest (0.62) at the lower end of that range. Within 1.5 eV of the Fermi level it is lowest (0.20) at the upper end of that range."]}, "run_times": {"this_property": ["Our DFT code, r²SCAN single point with density of states, 2 runs (5 atoms, 8×8×8 k-mesh, 15×15×15 k-mesh for the density of states): 55 to 71 s each on 4 vCPUs (AMD EPYC).", "Of these, the runs added for the analysis of the shells (methods run: r²SCAN) used 3.7 vCPU-minutes.", "Of these, the runs added for the analysis of the Fermi level (methods run: r²SCAN) used 4.7 vCPU-minutes.", "A calculation may also rest on runs that weren't added for it."]}}